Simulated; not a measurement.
{"material": "Pnma LaRhO₃(001) on Fddd Ag₂SO₄(011)", "family": "junctions of semiconductors and insulators", "design": {"substrate": "Ag2SO4", "film": "LaRhO3", "fit": 1}, "method": "One abrupt interface between two stoichiometric slabs in vacuum, at 0 K, with the film strained to the substrate. Indices are on the axes of each space group's standard setting. Each crystal was relaxed beforehand in r²SCAN+rVV10 in VASP. The learned potential PET-MAD ranked its faces and endings, and with D3 chose the arrangement, and but for magnetic metals and some other magnets set the film's thinning and inner displacements and each slab's far face, which DFT holds as they are. r²SCAN+rVV10 in our DFT code (PAW, 480 eV, dipole correction) relaxed up to 6 Å on each side of the interface, and the same atoms of each slab alone, for up to three pairs of endings. The values are those of the pair with the highest work of separation less the cost of its two cuts, which is the potential's less what the bare slabs gain in DFT. Band edges are those of the unstrained bulk crystals in HSE06, plus any spin–orbit shift from r²SCAN in VASP, lined up by the atoms' potentials in each slab's middle, and followed to the interface along any field there.", "check_against_measurements": {"summary": "The valence offsets were compared with published measurements on 103 pairs, whatever face was measured, and the conduction offsets on 40, many of them derived from measured gaps. They were 0.91 and 0.93 eV off (root mean square). Half of the valence offsets were within 0.38 eV, but 19 missed by over 1 eV, and the worst by 3.9 eV. Sorted afterwards, those with a face that is said to be made neutral by a partly filled plane, or with a warning of a field, did no better than predicting no change, and those with a gap of over 6 eV were about 1.2 eV off. The work and the dipole are unchecked. About a fifth of the library was added after this comparison: most of its magnets, ordered alloys and semimetals, every crystal of over 24 atoms, and those with Pr, Nd or a noble gas.", "properties": {"valence offset": {"bar": "missed, with a mean error in a change of 0.92 eV, against a bar of 0.35 and 1.76 for predicting no change", "least_change_taken_as_resolved": "0.95 eV"}, "conduction offset": {"bar": "missed, with a mean error in a change of 0.70 eV, against a bar of 0.35 and 1.42 for predicting no change", "least_change_taken_as_resolved": "0.95 eV"}}}, "known_limit": "Our DFT code often warns that a k-mesh, which is shifted off Γ, lacks the crystal's symmetry. For 107 bulk crystals with that warning, the HSE06 gaps were within 0.1 eV of VASP's. Its effect on the slabs is untested.", "warnings": ["Nothing tests how far the two crystals would react in time, or whether this interface could be grown. Other faces, endings or oxygen contents can give very different values."], "caution": "Some of these results are doubtful; see the notes after them.", "substrate": {"formula": "Ag2SO4", "space_group": "Fddd", "lattice_lengths_A": [5.774, 10.155, 12.617], "face": "(011)", "cells_in_the_ending": 1, "outer_planes_before_relaxing": "Ag₂O₂, S₂O₄ at 1.4 Å, Ag₂O₂ at 2.8 Å", "on_the_relaxed_bare_face": "each element's outermost atom lies at a depth of 0.0 Å for O, 0.4 Å for Ag and 1.2 Å for S", "hse06_gap_eV": 3.16, "r2scan_rvv10_gap_without_spin_orbit_coupling_eV": 1.77, "spin_orbit_coupling_included": true, "bare_ionisation_energy_eV": 7.05, "bare_electron_affinity_eV": 3.88}, "film": {"formula": "LaRhO3", "space_group": "Pnma", "lattice_lengths_A": [5.721, 7.881, 5.514], "face": "(001)", "cells_in_the_ending": 1, "outer_planes_before_relaxing": "O₂, O at 0.5 Å, La₂Rh₂ at 1.1 Å, O at 1.6 Å", "on_the_relaxed_bare_face": "each element's outermost atom lies at a depth of 0.0 Å for O, 0.7 Å for La and 1.0 Å for Rh", "note": "The lattice lengths are the unstrained crystal's, and the bare levels the strained film's.", "hse06_gap_eV": 2.15, "r2scan_rvv10_gap_without_spin_orbit_coupling_eV": 0.87, "spin_orbit_coupling_included": true, "bare_ionisation_energy_eV": 5.45, "bare_electron_affinity_eV": 3.3}, "fit": "1 cell of LaRhO₃(001) on 1 of Ag₂SO₄(011), with [100] along [100], in 46.8 Å² and 150 atoms; the film is strained by +2.8% and +0.9% in the plane and −2.2% along its normal", "values": {"valence_offset_eV": 1.82, "conduction_offset_eV": 0.8, "work_of_separation_J_per_m2": 1.42, "shortest_distance_across_A": 2.22, "interface_dipole_eV": 0.22, "alignment": "staggered (type II), with the lower conduction edge in Ag₂SO₄ and the higher valence edge in LaRhO₃"}, "standard_errors": {"valence_offset_eV": 0.2, "conduction_offset_eV": 0.2, "interface_dipole_eV": 0.2}, "definitions": {"valence_offset_eV": "The film's valence edge less the substrate's.", "conduction_offset_eV": "The film's conduction edge less the substrate's.", "work_of_separation_J_per_m2": "The energy to part the interface into two relaxed slabs, with the film still strained.", "shortest_distance_across_A": "The shortest distance between an atom of the substrate and one of the film.", "interface_dipole_eV": "How far joining raises the film's levels against the substrate's, from where a common vacuum level puts them.", "standard_errors": "Rough allowances for tied endings, a field in a slab, charge in r²SCAN's bands or a semimetal's gap on the k-mesh. They aren't statistical, and leave out the method's own error."}, "search": ["the learned potential PET-MAD, with D3's dispersion, relaxed 32 placings, and has a work of separation of 1.42 J/m² for this one", "Ag₂SO₄ ends, before relaxing and in one cell of its face, in Ag₂O₂, S₂O₄ at 1.4 Å, Ag₂O₂ at 2.8 Å", "LaRhO₃ ends, before relaxing and in one cell of its face, in O₂, O at 0.5 Å, La₂Rh₂ at 1.1 Å, O at 1.6 Å"], "other_endings": [], "bonding": "shortest distance across 2.22 Å (Rh–O, the film's atom first); contacts within 1.17 times their covalent radii and 0.7 Å of both atoms' shortest: Rh–O 4.3 per nm² at 2.22–2.27 Å, O–Ag 6.4 per nm² at 2.28–2.33 Å, La–O 6.4 per nm² at 2.69–2.74 Å", "structure": {"cell_A": [[5.774, 0.0, 0.0], [0.0, 8.098, 0.0], [0.0, 0.0, 53.76]], "symbols": "Ag Ag O O O O S S O O O O Ag Ag Ag Ag O O O O S S O O O O Ag Ag Ag Ag O O O O S S O O O O Ag Ag Ag Ag O O O O S S O O O O Ag Ag Ag Ag O O O O S S O O O O Ag Ag O O O La Rh Rh La O O O O O O La Rh Rh La O O O O O O La Rh Rh La O O O O O O La Rh Rh La O O O O O O La Rh Rh La O O O O O O La Rh Rh La O O O O O O La Rh Rh La O O O O O O La Rh Rh La O O O", "substrate_atoms": 70, "positions_from_the_learned_potential_A": [[1.54, 1.27, 7.21], [5.65, 5.32, 7.2], [3.51, 0.46, 6.84], [3.68, 4.51, 6.84], [1.92, 5.9, 7.79], [5.27, 1.86, 7.78], [4.42, 0.64, 7.98], [2.78, 4.69, 7.99], [5.3, 7.56, 8.13], [1.9, 3.51, 8.14], [3.56, 4.87, 9.25], [3.64, 0.82, 9.25], [5.6, 3.49, 9.51], [1.59, 7.54, 9.51], [4.36, 6.72, 10.51], [2.85, 2.67, 10.51], [0.59, 5.38, 10.8], [0.85, 1.33, 10.8], [4.93, 2.67, 11.88], [2.29, 6.72, 11.88], [1.44, 5.5, 12.02], [5.77, 1.45, 12.02], [2.29, 4.29, 12.15], [4.93, 0.24, 12.15], [0.84, 1.58, 13.23], [0.6, 5.63, 13.23], [2.89, 0.3, 13.45], [4.33, 4.35, 13.45], [1.44, 3.47, 14.54], [5.77, 7.52, 14.54], [3.49, 2.19, 14.76], [3.73, 6.24, 14.76], [2.04, 7.58, 15.83], [5.17, 3.53, 15.83], [4.33, 2.32, 15.97], [2.89, 6.37, 15.97], [5.17, 1.11, 16.11], [2.04, 5.15, 16.11], [3.73, 6.49, 17.18], [3.49, 2.44, 17.18], [5.77, 5.21, 17.4], [1.44, 1.16, 17.4], [4.33, 0.29, 18.49], [2.89, 4.34, 18.49], [0.6, 7.11, 18.71], [0.84, 3.06, 18.71], [4.93, 4.4, 19.79], [2.29, 0.35, 19.79], [1.44, 7.23, 19.93], [5.77, 3.18, 19.93], [2.29, 6.02, 20.06], [4.93, 1.97, 20.06], [0.86, 3.26, 21.15], [0.58, 7.36, 21.14], [3.07, 2.16, 21.4], [4.23, 6.2, 21.44], [1.12, 5.26, 22.3], [0.23, 1.32, 22.43], [2.81, 3.84, 23.27], [4.65, 8.01, 23.49], [2.52, 1.12, 23.5], [4.86, 5.0, 23.63], [3.88, 4.11, 24.26], [3.26, 8.03, 23.99], [4.5, 2.82, 24.66], [2.6, 6.81, 23.49], [3.32, 8.04, 25.49], [3.31, 4.79, 25.47], [0.77, 6.41, 24.82], [1.13, 2.84, 24.59], [3.19, 0.11, 46.92], [3.19, 4.5, 46.92], [4.87, 2.3, 46.33], [2.03, 6.35, 46.2], [4.89, 4.34, 45.93], [4.89, 0.26, 45.93], [2.51, 2.3, 46.12], [5.32, 6.35, 45.81], [1.01, 0.65, 45.06], [1.0, 3.95, 45.05], [3.95, 0.62, 44.25], [3.92, 3.93, 44.26], [2.35, 6.35, 43.89], [5.48, 2.3, 43.51], [2.16, 4.32, 43.39], [2.16, 0.27, 43.39], [4.74, 6.34, 43.31], [2.04, 2.3, 42.88], [0.44, 7.94, 42.34], [0.43, 4.74, 42.34], [3.32, 7.96, 41.71], [3.32, 4.72, 41.71], [4.93, 2.3, 41.17], [1.81, 6.35, 40.78], [5.06, 4.32, 40.68], [5.06, 0.27, 40.68], [2.54, 2.3, 40.57], [5.19, 6.34, 40.19], [1.03, 0.67, 39.65], [1.02, 3.91, 39.64], [3.91, 0.67, 39.01], [3.91, 3.91, 39.01], [2.31, 6.34, 38.47], [5.42, 2.3, 38.09], [2.17, 4.32, 37.98], [2.17, 0.27, 37.98], [4.7, 6.34, 37.88], [2.04, 2.3, 37.49], [0.44, 7.96, 36.95], [0.43, 4.73, 36.95], [3.32, 7.96, 36.32], [3.32, 4.72, 36.31], [4.93, 2.3, 35.77], [1.81, 6.35, 35.39], [5.06, 4.32, 35.28], [5.06, 0.27, 35.28], [2.54, 2.3, 35.18], [5.19, 6.34, 34.79], [1.03, 0.67, 34.26], [1.02, 3.91, 34.25], [3.91, 0.67, 33.61], [3.91, 3.91, 33.62], [2.31, 6.34, 33.08], [5.42, 2.3, 32.69], [2.17, 4.32, 32.59], [2.17, 0.27, 32.59], [4.7, 6.34, 32.48], [2.04, 2.3, 32.1], [0.44, 7.96, 31.55], [0.43, 4.73, 31.56], [3.33, 7.96, 30.93], [3.32, 4.72, 30.92], [4.93, 2.29, 30.39], [1.81, 6.34, 30.01], [5.06, 4.31, 29.88], [5.06, 0.28, 29.89], [2.55, 2.29, 29.75], [5.19, 6.34, 29.42], [1.04, 0.64, 28.9], [1.04, 3.92, 28.9], [3.9, 0.66, 28.23], [3.91, 3.91, 28.24], [2.31, 6.35, 27.7], [5.31, 2.26, 27.13], [2.08, 4.33, 27.26], [2.04, 0.27, 27.23], [4.7, 6.37, 27.15], [1.92, 2.31, 26.75], [0.33, 0.05, 26.27], [0.38, 4.59, 26.27]], "relaxed_positions_A": [[1.54, 1.27, 7.21], [5.65, 5.32, 7.2], [3.51, 0.46, 6.84], [3.68, 4.51, 6.84], [1.92, 5.9, 7.79], [5.27, 1.86, 7.78], [4.42, 0.64, 7.98], [2.78, 4.69, 7.99], [5.3, 7.56, 8.13], [1.9, 3.51, 8.14], [3.56, 4.87, 9.25], [3.64, 0.82, 9.25], [5.6, 3.49, 9.51], [1.59, 7.54, 9.51], [4.36, 6.72, 10.51], [2.85, 2.67, 10.51], [0.59, 5.38, 10.8], [0.85, 1.33, 10.8], [4.93, 2.67, 11.88], [2.29, 6.72, 11.88], [1.44, 5.5, 12.02], [5.77, 1.45, 12.02], [2.29, 4.29, 12.15], [4.93, 0.24, 12.15], [0.84, 1.58, 13.23], [0.6, 5.63, 13.23], [2.89, 0.3, 13.45], [4.33, 4.35, 13.45], [1.44, 3.47, 14.54], [5.77, 7.52, 14.54], [3.49, 2.19, 14.76], [3.73, 6.24, 14.76], [2.04, 7.58, 15.83], [5.17, 3.53, 15.83], [4.33, 2.32, 15.97], [2.89, 6.37, 15.97], [5.17, 1.11, 16.11], [2.04, 5.15, 16.11], [3.73, 6.49, 17.18], [3.49, 2.44, 17.18], [5.77, 5.21, 17.4], [1.44, 1.16, 17.4], [4.33, 0.29, 18.49], [2.89, 4.34, 18.49], [0.6, 7.11, 18.71], [0.84, 3.06, 18.71], [4.93, 4.4, 19.79], [2.29, 0.35, 19.79], [1.44, 7.23, 19.93], [5.77, 3.18, 19.93], [2.29, 6.02, 20.06], [4.93, 1.97, 20.06], [0.86, 3.26, 21.14], [0.57, 7.36, 21.13], [3.12, 2.14, 21.47], [4.22, 6.18, 21.5], [1.11, 5.24, 22.36], [0.27, 1.34, 22.49], [2.85, 3.82, 23.22], [4.62, 8.01, 23.41], [2.49, 1.11, 23.5], [4.88, 5.01, 23.6], [3.91, 4.1, 24.23], [3.25, 8.02, 23.95], [4.53, 2.81, 24.63], [2.58, 6.81, 23.42], [3.31, 7.99, 25.44], [3.32, 4.78, 25.43], [0.89, 6.37, 24.92], [1.18, 2.9, 24.62], [3.18, 0.1, 46.92], [3.17, 4.49, 46.91], [4.86, 2.29, 46.32], [2.02, 6.35, 46.19], [4.88, 4.33, 45.92], [4.88, 0.26, 45.93], [2.5, 2.3, 46.12], [5.31, 6.34, 45.81], [0.99, 0.64, 45.05], [0.99, 3.94, 45.05], [3.93, 0.62, 44.24], [3.91, 3.92, 44.26], [2.34, 6.34, 43.88], [5.47, 2.29, 43.5], [2.15, 4.32, 43.38], [2.15, 0.26, 43.38], [4.73, 6.34, 43.3], [2.03, 2.29, 42.87], [0.43, 7.94, 42.33], [0.42, 4.73, 42.34], [3.31, 7.95, 41.71], [3.31, 4.72, 41.7], [4.91, 2.29, 41.16], [1.8, 6.34, 40.78], [5.05, 4.31, 40.67], [5.05, 0.27, 40.67], [2.52, 2.29, 40.57], [5.18, 6.34, 40.18], [1.02, 0.67, 39.65], [1.0, 3.9, 39.64], [3.9, 0.67, 39.0], [3.89, 3.9, 39.01], [2.29, 6.34, 38.47], [5.41, 2.29, 38.08], [2.16, 4.31, 37.98], [2.16, 0.26, 37.98], [4.68, 6.34, 37.87], [2.03, 2.29, 37.49], [0.43, 7.95, 36.94], [0.42, 4.72, 36.95], [3.31, 7.95, 36.31], [3.31, 4.72, 36.31], [4.91, 2.29, 35.77], [1.8, 6.34, 35.38], [5.05, 4.31, 35.28], [5.05, 0.27, 35.28], [2.52, 2.29, 35.17], [5.18, 6.34, 34.79], [1.02, 0.67, 34.25], [1.0, 3.9, 34.24], [3.9, 0.67, 33.61], [3.89, 3.9, 33.61], [2.29, 6.34, 33.07], [5.41, 2.29, 32.69], [2.16, 4.31, 32.58], [2.16, 0.26, 32.58], [4.68, 6.34, 32.48], [2.03, 2.29, 32.09], [0.43, 7.95, 31.55], [0.42, 4.72, 31.55], [3.32, 7.96, 30.92], [3.32, 4.71, 30.92], [4.92, 2.28, 30.36], [1.8, 6.33, 30.02], [5.05, 4.3, 29.88], [5.04, 0.27, 29.88], [2.53, 2.28, 29.76], [5.18, 6.33, 29.42], [1.02, 0.64, 28.89], [1.03, 3.94, 28.91], [3.87, 0.64, 28.21], [3.89, 3.9, 28.22], [2.29, 6.34, 27.7], [5.29, 2.25, 27.15], [2.06, 4.32, 27.26], [2.02, 0.26, 27.21], [4.68, 6.36, 27.16], [1.91, 2.29, 26.74], [0.3, 0.04, 26.23], [0.36, 4.57, 26.25]], "largest_force_eV_per_A": 0.047}, "notes_on_the_results": {"warnings": ["In r²SCAN's narrower gaps the two crystals' bands overlap, so charge that passes between them may make the offsets too small."]}, "run_times": ["structure search with the learned potential PET-MAD and D3 (150 atoms): 692 s on 16 vCPUs (AMD EPYC).", "r²SCAN+rVV10 potentials and edges of a bulk crystal in our DFT code, 2 runs (14 to 20 atoms): 6 to 7 s each on 16 vCPUs (AMD EPYC).", "HSE06 band edges of a bulk crystal in our DFT code (14 atoms): 24 s on 16 vCPUs (AMD EPYC).", "HSE06 band edges of a bulk crystal in our DFT code (20 atoms): 7 s on 60 vCPUs (AMD EPYC).", "r²SCAN+rVV10 relaxation of a slab in our DFT code, 3 runs (70 to 150 atoms): 115 to 756 s each on 16 vCPUs (Intel Xeon).", "r²SCAN+rVV10 single point of a slab in our DFT code, 3 runs (70 to 150 atoms): 96 to 483 s each on 16 vCPUs (Intel Xeon)."]}